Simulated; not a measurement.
{"formula": "Ca8Ru3N8", "space_group": "C2/m", "property": "magnetic ordering temperature, exchange couplings and magnons", "method": {"name": "r²SCAN fit to collinear orders' energies, with a classical Monte Carlo", "program": "The DFT code and UppASD 6.0.2", "known_error": "On insulators in our tests, it came within a quarter of the measured ordering temperature for 8 of 17, and was mostly too high."}, "notes": ["These values belong to the calculated collinear order, which may well not be the real one, and another order would have others.", "The couplings are from the energies of collinear orders, with the relaxed crystal held. 19 runs were made, in cells of up to 38 atoms. The k-meshes have 70 to 135 points.", "The Curie–Weiss temperature is much rougher than an ordering temperature, and can have the wrong sign where couplings compete.", "A coupling's neighbours are the number of such pairs that an atom of its first site has, on average.", "With the same couplings, quantum spins S would have mean-field and Curie–Weiss temperatures (S + 1)/S times as large as these classical ones.", "An element's sites are numbered as they come in the structure.", "The remaining notes are on the crystal's structure and ground state.", "r²SCAN can choose the wrong magnetic order, or give one to a crystal that really has none."], "caution": "Some of these results are doubtful; see the notes after them.", "structure": {"cell": {"a": 17.967, "b": 4.964, "c": 7.23, "beta": 104.99}, "sites": [["Ca", "4i", 0.0998, 0, 0.4661], ["Ca", "4i", 0.1643, 0, 0.9732], ["Ca", "4i", 0.3017, 0, 0.6958], ["Ca", "4i", 0.4773, 0, 0.2556], ["Ru", "2a", 0, 0, 0], ["Ru", "4i", 0.3121, 0, 0.287], ["N", "4i", 0.0261, 0, 0.7742], ["N", "4i", 0.2144, 0, 0.3292], ["N", "4i", 0.3288, 0, 0.0494], ["N", "4i", 0.4016, 0, 0.5077]], "relaxed_in": "r²SCAN", "starting_structure": "a guess, made by putting other elements into a known structure and scaling its cell"}, "values": {"neel_temperature_K": null, "mean_field_temperature_K": null, "curie_weiss_temperature_K": -86, "model_keeps_the_order": null, "magnon_bandwidth_meV": null, "mean_spins_with_what_they_induce_μB": {"Ru2": 1.1}, "chief_couplings": [{"pair": "Ru2–Ru2", "distance_Å": 4.86, "neighbours": 2, "spins": "half opposed", "J_meV": -1.27}, {"pair": "Ru2–Ru2", "distance_Å": 4.92, "neighbours": 2, "spins": "half opposed", "J_meV": -4.92}, {"pair": "Ru2–Ru2", "distance_Å": 4.96, "neighbours": 2, "spins": "opposed", "J_meV": -7.12}, {"pair": "Ru2–Ru2", "distance_Å": 7.23, "neighbours": 2, "spins": "parallel", "J_meV": 0.8}, {"pair": "Ru2–Ru2", "distance_Å": 8.3, "neighbours": 2, "spins": "parallel", "J_meV": 0.59}, {"pair": "Ru2–Ru2", "distance_Å": 9.32, "neighbours": 4, "spins": "half opposed", "J_meV": 0.37}]}, "ground_state": {"method": "r²SCAN", "program": "dft", "energy_above_hull_meV_per_atom": 52, "magnetic_order": "antiferromagnetic"}, "notes_on_the_results": {"notes": ["They are fitted to E = −Σ J e·e over pairs of unit vectors, so a positive J favours parallel spins. There are 9 couplings, out to 9.3 Å, which take in those of longer bonds. Of the couplings, 3 are too small to tell from none, and taken as none. The fit has no separate term for 2 bonds within that reach, the shortest at 8.54 Å, so their couplings are either missing or taken in by others. The fit misses the energies by 0.61 meV per spin, where those energies span 23 meV per spin. With only 7 of the couplings it misses by 0.76, so the others may be standing in for something else, and the results are rough. In this method it is a metal, whose couplings can reach much further than these cells show, so the fit is rougher than an insulator's.", "All of one atom's couplings add up to: Ru2 +17.0 meV. In such a sum each counts as positive where it favours this order. In the model, parallel spins lie 20 meV per spin above this order, with the structure held.", "Cooled in UppASD, the model ends in a spiral or canted state, 0.77 meV per spin below this order. That gain is 8.3% of the cooled state's energy. In that state the Ru2–Ru2 pairs at 4.92 Å that are parallel in this order have a mean cosine of −0.20, and the Ru2–Ru2 pairs at 4.92 Å that are opposed in this order have a mean cosine of −0.25. The gain is under twice what the fit misses its own energies by, so it doesn't show which state is really lower.", "In a classical Monte Carlo (UppASD) the cooled state orders at 34 K, against 72 K in mean field. Since that state isn't the collinear order that was calculated, neither of its temperatures is given as a value. Moments this small change their size as they turn, which the model leaves out, so the temperatures may be wrong by a factor of two or more.", "The remaining notes are on the crystal's structure and ground state.", "Calculated moments can open a gap as narrow as this crystal's in one that is really a metal, as r²SCAN's do in TaSe₂, though a real gap may also be wider.", "The ground state leaves out spin–orbit coupling, which is strong on Ru, and can change or remove the moments, and with them the order and any gap."]}, "run_times": {"this_property": ["r²SCAN single point, 19 runs (spin-polarised): from 10 s (19 atoms, 135 k-points) to 83 s (38 atoms, 80 k-points) on 16 vCPUs, summing to 13 min.", "UppASD, classical Heisenberg Monte Carlo temperature scan with the model's ground state (4 spins and 28 couplings per cell, supercells of some thousands of spins): 45 s on 16 vCPUs (AMD EPYC).", "Together these used 3.7 vCPU-hours."]}}